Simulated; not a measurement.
{"formula": "Rb3AgS2", "space_group": "R-3c", "property": "orbital make-up of the electronic states", "method": {"name": "r²SCAN+rVV10, with Löwdin's projections of the states", "program": "our DFT code", "known_error": "In our tests on 61 crystals, our DFT code and VASP agreed within 0.05 eV on a centre and 1 point on a share nine times in ten, but another choice of orbitals often changes a share by 10 to 60% of itself, and typically moves a centre by 0.1 eV, or by 0.3 for an early metal's d and 0.7 for a metal's p."}, "notes": ["Our DFT code projects the states on free atoms' orbitals, made orthogonal by Löwdin's method, and our own script averages over energy, so counts and shares are approximate.", "A shell's centre is the mean energy of the middle 80% of its filled states, over all its element's atoms, and its marks are the means around their 10% and 90% points. Its count includes its share of the bonds, so a formally empty shell has one too.", "Energies are from the valence-band top, and states are counted down to −12 eV, or −17 for Rb 4p and S 3p. A shell may have gaps between its marks, so its centre is a mean and needn't be a level. Weight in a distant band can pull a mark far out, and the centre too.", "The shares of the highest filled and the lowest empty state are means over any states that are degenerate with them. Those within 0.3 eV can differ, since a flatter band nearby can outweigh that state.", "These states are calculated without spin–orbit coupling, which would split Rb 4p.", "The remaining notes are on the crystal's structure and ground state.", "r²SCAN+rVV10 puts Cu's and Ag's filled d levels too high, so such a compound's gap is typically 0.6 to 1.1 eV too narrow, and can close."], "caution": "Some of these results are doubtful; see the notes after them.", "structure": {"cell": {"a": 8.912, "c": 18.302}, "sites": [["Rb", "18e", 0.2776, 0, 0.25], ["Ag", "6b", 0, 0, 0], ["S", "12c", 0, 0, 0.1277]], "relaxed_in": "r²SCAN+rVV10", "starting_structure": "a guess, made by putting other elements into another crystal's structure, and relaxing or resizing it with learned potentials"}, "values": {"filled_shells": {"Rb 4p": {"electrons_per_atom": 6.0, "centre_eV": -10.53, "lower_mark_eV": -10.9, "upper_mark_eV": -10.2}, "Ag 4d": {"electrons_per_atom": 9.8, "centre_eV": -3.35, "lower_mark_eV": -4.0, "upper_mark_eV": -2.2}, "S 3p": {"electrons_per_atom": 5.3, "centre_eV": -0.8, "lower_mark_eV": -2.7, "upper_mark_eV": -0.1}}, "shares_within_0.3_eV_of_the_valence_band_top_percent": {"S 3p": 83, "Ag 4d": 11, "the rest": 6}, "shares_within_0.3_eV_of_the_conduction_band_bottom_percent": {"S 3p": 12, "Ag 4d": 7, "the rest": 81}, "shares_of_the_highest_filled_state_percent": {"S 3p": 84, "Ag 4d": 11, "the rest": 5}, "shares_of_the_lowest_empty_state_percent": {"S 3p": 9, "Ag 4d": 7, "the rest": 83}}, "ground_state": {"method": "r²SCAN+rVV10", "program": "our DFT code", "energy_above_hull_meV_per_atom": 0, "magnetic_order": "none"}, "notes_on_the_results": {"notes": ["The highest energy at which Rb 4p holds most of the states is −9.82 eV, and the next band begins 5.65 eV above that.", "The rest of the states lies in shells that aren't named, such as most elements' outer s, or in no orbital, as between the atoms. At the conduction-band bottom it is so large that the named shells are a poor description. Most metals' empty p shells aren't projected on, so their neighbours' counts and shares take in part of that weight."]}, "run_times": {"this_property": ["Our DFT code, r²SCAN+rVV10 single point with density of states (12 atoms, 4×4×4 k-mesh, 8×8×8 k-mesh for the density of states): 27 s on 16 vCPUs (Intel Xeon)."]}}